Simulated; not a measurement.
{"reaction": "NbI5 + HCl → NbClI4 + HI", "what": "Protolysis in the gas: the Cl of HCl takes the place of I on Nb, and that leaves with its H.", "about": "One reaction of two uncharged molecules in the gas. The first is a precursor for atomic layer or chemical vapour deposition, a fragment of one or the product of its earlier exchanges, and the other a co-reactant, etchant, by-product or radical that it may meet. Such reactions run where doses overlap, and are only analogues of those on a surface. The reaction was listed by rule, so the same pair may react faster in another way, and its molecules may never have been made. Each is taken as a monomer, though some, such as BH3 and many of Al's, dimerise. Formulas show which atoms are joined, and no multiple bonds.", "method": {"program": "PySCF 2.15.1, in Gaussian basis sets with density fitting. Elements beyond Kr have scalar-relativistic core potentials, and lighter ones no relativity.", "search": "The learned potential OrbMol-v2 searched each molecule's shapes, conformers and spins. It sought the path from random guesses with the bonds half made, and by drawing the free molecules together, and followed each saddle down on both sides. Isomers of one complex are taken to interconvert freely.", "structures": "The lowest few forms of each molecule and the lowest path's saddles were relaxed in ωB97X-D3(BJ), in def2-TZVP with def2-SVP on C and H. So were that path's intermediates, and the reactants' complex and the deepest one where the potential binds them by over 34 kJ/mol, in one whole spin. That functional also gave the harmonic vibrations (by finite differences), the dipoles, the Mayer bond orders and the Hirshfeld charges, whose free atoms are spherical, spin-restricted Hartree–Fock ones.", "energies": "Single points on those structures in def2-TZVPD, with no counterpoise correction. ωB97M-V is the main method, and each molecule has the spin that is lowest in it. Open shells are unrestricted, and so is a singlet saddle, pair's complex or molecule with a partly filled d shell, where ωB97X-D3(BJ) finds that lower. Those states were tested for stability only in that functional, from which the others start. The d⁰ molecules of Cr, Ru and Os were tested too, unless a doubt says otherwise, but are taken as open shells only where all four functionals prefer that by 8 kJ/mol or more, since exact exchange favours it. Other singlet molecules are restricted and untested. r²SCAN has no exact exchange, and usually puts barriers too low. Spin–orbit coupling is left out, but for the levels of free O, OH and halogen atoms, which are from separate first-order PBE0 runs in our DFT code.", "CCSD(T)": "On restricted Hartree–Fock orbitals with a frozen core, in def2-TZVPP, plus MP2's change on going to def2-QZVPP. It isn't extrapolated to a complete basis. Transition metals' outer s and p shells, and the d shells of Ga to Br and In to I, are correlated in these valence bases with no counterpoise correction, which overbinds their saddles and complexes (by up to 26 kJ/mol, or 39%, in a few tests in MP2).", "thermal_terms": "Ideal gases at 1 bar, of rigid rotors with unscaled harmonic vibrations, each in one conformer. The entropy of modes under about 100 cm⁻¹ is damped by Grimme's formula. All the methods share these terms.", "rates": "Transition-state theory from the free reactants over each saddle, with Eckart's tunnelling. That is in series with their meeting, as hard spheres 5 Å across, and with the products' parting, by detailed balance with such a meeting (or for a single product, with its falling apart at kT/h). They're forward rates, in the limit of high pressure, with any complex in a steady state. An error of 10 kJ/mol changes one eightfold at 300 °C. The shared entropies' error can be tenfold too, and isn't in the spread."}, "known_errors": ["Against measurements on small molecules, ωB97M-V missed three of our five marks. Its reaction enthalpies are off by 7 kJ/mol on average (8%) in 27 cases with no transition metal, which passed, and by 20 (24%) in 14 with one, which missed. Its 16 rates of abstraction are off threefold on average, which passed. Its 12 other rates are off twentyfold, and their changes between like cases by 106%, which missed. The worst are its only two of transition metals: Ti(NMe2)4 with NH3 is ten million times too slow, for no known reason, and Fe(CO)4 with H2, which changes spin, 20,000 times too fast. Its 20 activation energies are off by 7 kJ/mol (42%), which missed. In that order CCSD(T), which lacks that Ti case, is off by 6%, 16%, elevenfold, eightfold and 21%. Four more cases have no calculated rate. Nearly all the rates are of silanes and germanes, and none is of Mo, W, Ru, Rh or Ir, nor of an exchange between centres, a silylation, an addition to an oxo or a transfer of O.", "In 47 random cases with a rate, most of them small, a separate search from other random starts gave one over ten times higher in 1 (2%), by 300,000 times, and over ten times lower in 2.", "DFT refines only the potential's lowest saddle for a stage, unless that fails. "], "molecules": {"NbI5": {"spin": "singlet", "reacting_bonds": ["Nb–I 2.60 Å, order 1.27"], "charges_e": ["Nb +0.46"], "dipole_D": 0.14, "symmetry_number": 6}, "HCl": {"spin": "singlet", "reacting_bonds": ["H–Cl 1.28 Å, order 0.99"], "dipole_D": 1.26, "symmetry_number": 1}, "NbClI4": {"spin": "singlet", "reacting_bonds": ["Nb–Cl 2.30 Å, order 1.17"], "charges_e": ["Nb +0.51"], "dipole_D": 0.42, "symmetry_number": 3}, "HI": {"spin": "singlet", "reacting_bonds": ["H–I 1.61 Å, order 0.99"], "dipole_D": 0.51, "symmetry_number": 1}}, "reaction_enthalpy_at_298_K_kJ_mol": {"ωB97M-V": -14.1, "PW6B95-D3(BJ)": -3.3, "PBE0-D3(BJ)": -4.5, "r²SCAN-D4": -13.4, "CCSD(T)": -1.0, "range": "13.1 kJ/mol, of values near zero", "signs": "too near zero to tell"}, "of_which_zero_point_kJ_mol": -1.9, "reaction_entropy_at_298_K_J_mol_K": 9.2, "ωB97M-V_reaction_free_energy_at_1_bar_kJ_mol": {"100 °C": -17.8, "200 °C": -19.2, "300 °C": -20.7, "400 °C": -22.2}, "paths": [{"whole_spin": "singlet", "tries": 192, "path": "The lowest found. A lower one may exist.", "stages": [{"saddle_between": "the reactants' complex and the products' complex, by descents in DFT", "imaginary_mode_cm-1": "639i", "enthalpy_over_the_free_reactants_at_298_K_kJ_mol": {"ωB97M-V": 23.2, "PW6B95-D3(BJ)": 13.3, "PBE0-D3(BJ)": 9.8, "r²SCAN-D4": 9.1, "CCSD(T)": 21.0, "range": "14.1 kJ/mol, 92% of their mean size", "signs": "agree"}, "of_which_zero_point_kJ_mol": -4.6, "entropy_at_298_K_J_mol_K": -146.8, "parting": ["Nb–I 2.97 Å, order 0.66", "H–Cl 1.65 Å, order 0.34"], "forming": ["Nb–Cl 2.55 Å, order 0.71", "H–I 1.80 Å, order 0.56"], "charge_on_the_first_reactants_atoms_e": 0.08, "structure_Å": "Nb 0.00 0.00 0.00; I -0.34 0.63 -2.48; I -2.20 1.85 0.72; I 1.49 2.11 0.52; I 1.92 -1.70 -0.04; I -1.95 -1.76 0.01; Cl -0.24 -0.13 2.54; H -1.38 0.95 2.05"}]}], "rates": {"°C": [100, 200, 300, 400], "log10_rate_constant_cm3_per_molecule_and_s": {"ωB97M-V": [-17.2, -16.4, -15.8, -15.4], "PW6B95-D3(BJ)": [-15.8, -15.3, -14.9, -14.6], "PBE0-D3(BJ)": [-15.3, -14.9, -14.6, -14.3], "r²SCAN-D4": [-15.2, -14.8, -14.5, -14.3], "CCSD(T)": [-16.9, -16.2, -15.6, -15.2], "range": [2.0, 1.6, 1.3, 1.1]}, "ωB97M-V_log10_chance_per_collision": [-7.8, -7.0, -6.5, -6.1], "ωB97M-V_limited_at_300_°C_by": "a saddle", "ωB97M-V_tunnelling_factor_at_the_highest_saddle": [1.3, 1.2, 1.1, 1.1]}, "run_times": ["search over shapes, conformers and spins, with the learned potential OrbMol-v2, 4 runs (2 to 6 atoms): 7 to 25 s each on 4 vCPUs (AMD EPYC, Intel Xeon).", "ωB97X-D3(BJ) relaxations and vibrations, and single points in four functionals, in PySCF, 2 runs (6 atoms): 1,816 to 2,190 s each on 8 vCPUs (AMD EPYC, Intel Xeon).", "ωB97X-D3(BJ) relaxations and vibrations, and single points in four functionals, in PySCF, 2 runs (2 atoms): 8 to 11 s each on 4 vCPUs (AMD EPYC).", "search for a reaction's path, with the learned potential OrbMol-v2, 2 runs (8 atoms): 153 to 183 s each on 16 vCPUs (AMD EPYC, Intel Xeon).", "ωB97X-D3(BJ) saddle search and vibrations, and single points in four functionals, in PySCF (8 atoms): 4,790 s on 16 vCPUs (AMD EPYC).", "CCSD(T) in a triple-zeta basis, and MP2 in that and a quadruple-zeta one, in PySCF, 2 runs (6 to 8 atoms): 2,899 to 5,321 s each on 32 vCPUs (AMD EPYC).", "CCSD(T) in a triple-zeta basis, and MP2 in that and a quadruple-zeta one, in PySCF, 2 runs (2 atoms): 4 to 5 s each on 4 vCPUs (AMD EPYC).", "CCSD(T) in a triple-zeta basis, and MP2 in that and a quadruple-zeta one, in PySCF (6 atoms): 3,203 s on 16 vCPUs (AMD EPYC)."]}